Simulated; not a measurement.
{"series": "N in conducting borides, oxides and phosphides, at vacancies", "what_changes": "the host", "about": "These values are gathered from the members' own records, and the series may have further members that aren't given here. A pair of members is compared in the methods that have both. The methods disagree on it if two put it in opposite orders, each by more than any stated margin, and it's otherwise too close to tell if one is within that margin. Signs are counted likewise. A percentage is null where the mean size is within the margin. Agreement between methods doesn't show that they're right.", "quantities": [{"quantity": "the static solution energy from the guest's element, with the removed atom going to its own pure element, in eV", "methods_and_checks": ["The guest's element is taken as N₂ gas. Calculated in VASP, in an ideal crystal, at r²SCAN's structures, which began from learned potentials' searches. The other methods are single points. We found no sound measurement for this sort of guest and host, so these values are unchecked."], "members": [{"member": "TiB₂ (B site)", "r²SCAN": 3.01, "r²SCAN+rVV10": 2.88, "PBEsol": 2.54, "RPBE": 3.26}, {"member": "TiB₂ (Ti site)", "r²SCAN": 7.99, "r²SCAN+rVV10": 7.97, "PBEsol": 7.88, "RPBE": 7.91}, {"member": "ZrB₂ (B site)", "r²SCAN": 3.22, "r²SCAN+rVV10": 3.1, "PBEsol": 2.86, "RPBE": 3.48}, {"member": "ZrB₂ (Zr site)", "r²SCAN": 7.18, "r²SCAN+rVV10": 7.29, "PBEsol": 7.54, "RPBE": 7.33}, {"member": "NbB₂ (B site)", "note": "Its own record lists a doubt.", "r²SCAN": 2.99, "r²SCAN+rVV10": 2.91, "PBEsol": 2.91, "RPBE": 3.31}, {"member": "NbB₂ (Nb site)", "note": "Its own record lists a doubt.", "r²SCAN": 4.52, "r²SCAN+rVV10": 4.52, "PBEsol": 4.63, "RPBE": 4.75}, {"member": "MoP (Mo site)", "r²SCAN": 3.93, "r²SCAN+rVV10": 3.87, "PBEsol": 3.64, "RPBE": 4.05}, {"member": "MoP (P site)", "r²SCAN": 2.15, "r²SCAN+rVV10": 2.05, "PBEsol": 2.06, "RPBE": 2.41}, {"member": "RuO₂ (O site)", "note": "Its own record lists a doubt.", "r²SCAN": 2.48, "r²SCAN+rVV10": 2.46, "PBEsol": 2.23, "RPBE": 2.28}, {"member": "RuO₂ (Ru site)", "note": "That vacancy isn't a plain one: with the guest a host atom takes another element's site. Its own record lists a doubt.", "r²SCAN": 5.0, "r²SCAN+rVV10": 4.98, "PBEsol": 3.95, "RPBE": 3.9}, {"member": "HfB₂ (B site)", "r²SCAN": 3.77, "r²SCAN+rVV10": 3.66, "PBEsol": 3.42, "RPBE": 3.98}, {"member": "HfB₂ (Hf site)", "r²SCAN": 7.34, "r²SCAN+rVV10": 7.39, "PBEsol": 7.44, "RPBE": 7.26}, {"member": "TaB₂ (B site)", "note": "Its own record lists a doubt.", "r²SCAN": 2.73, "r²SCAN+rVV10": 2.68, "PBEsol": 2.92, "RPBE": 3.07}, {"member": "TaB₂ (Ta site)", "note": "Its own record lists a doubt.", "r²SCAN": 3.47, "r²SCAN+rVV10": 3.48, "PBEsol": 3.66, "RPBE": 3.7}, {"member": "IrO₂ (Ir site)", "note": "That vacancy isn't a plain one: with the guest a host atom leaves its site.", "r²SCAN": 5.17, "r²SCAN+rVV10": 5.13, "PBEsol": 4.04, "RPBE": 3.89}, {"member": "IrO₂ (O site)", "r²SCAN": 1.94, "r²SCAN+rVV10": 1.93, "PBEsol": 1.72, "RPBE": 1.78}], "agreement": {"margin": 0.03, "all methods": {"on_each_member's_sign": {"agree": 16, "disagree": 0}, "on_each_pair's_order": {"agree": 104, "disagree": 12, "too_close_to_tell": 4}}, "r²SCAN+rVV10 against r²SCAN": {"on_each_member's_sign": {"agree": 16, "disagree": 0}, "on_each_pair's_order": {"agree": 119, "disagree": 0, "too_close_to_tell": 1}, "mean_difference": -0.0369, "mean_absolute_difference_as_percent_of_the_mean_size": 1.4, "mean_absolute_difference_in_changes_between_members_as_percent_of_their_mean_size": 3.5}, "PBEsol against r²SCAN": {"on_each_member's_sign": {"agree": 16, "disagree": 0}, "on_each_pair's_order": {"agree": 110, "disagree": 7, "too_close_to_tell": 3}, "mean_difference": -0.216, "mean_absolute_difference_as_percent_of_the_mean_size": 8.0, "mean_absolute_difference_in_changes_between_members_as_percent_of_their_mean_size": 21.4}, "RPBE against r²SCAN": {"on_each_member's_sign": {"agree": 16, "disagree": 0}, "on_each_pair's_order": {"agree": 110, "disagree": 8, "too_close_to_tell": 2}, "mean_difference": -0.0331, "mean_absolute_difference_as_percent_of_the_mean_size": 7.9, "mean_absolute_difference_in_changes_between_members_as_percent_of_their_mean_size": 21.8}}}, {"quantity": "the static binding energy of an interstitial guest to the vacancy, positive where they attract, in eV", "methods_and_checks": ["Calculated in VASP, in an ideal crystal, at r²SCAN's structures, which began from learned potentials' searches. The other methods are single points. We found no sound measurement for this sort of guest and host, so these values are unchecked."], "members": [{"member": "TiB₂ (B site)", "r²SCAN": 4.88, "r²SCAN+rVV10": 4.99, "PBEsol": 5.16, "RPBE": 4.73}, {"member": "TiB₂ (Ti site)", "r²SCAN": 1.84, "r²SCAN+rVV10": 1.92, "PBEsol": 2.06, "RPBE": 1.92}, {"member": "ZrB₂ (B site)", "r²SCAN": 2.86, "r²SCAN+rVV10": 2.96, "PBEsol": 3.25, "RPBE": 2.88}, {"member": "ZrB₂ (Zr site)", "r²SCAN": 0.9, "r²SCAN+rVV10": 0.89, "PBEsol": 0.9, "RPBE": 0.94}, {"member": "NbB₂ (B site)", "note": "Its own record lists a doubt.", "r²SCAN": 0.98, "r²SCAN+rVV10": 1.04, "PBEsol": 1.31, "RPBE": 1.05}, {"member": "NbB₂ (Nb site)", "note": "Its own record lists a doubt.", "r²SCAN": 0.61, "r²SCAN+rVV10": 0.69, "PBEsol": 1.08, "RPBE": 0.74}, {"member": "MoP (Mo site)", "r²SCAN": 0.87, "r²SCAN+rVV10": 0.99, "PBEsol": 1.26, "RPBE": 0.91}, {"member": "MoP (P site)", "r²SCAN": 3.52, "r²SCAN+rVV10": 3.71, "PBEsol": 3.63, "RPBE": 3.23}, {"member": "RuO₂ (O site)", "note": "Its own record lists a doubt.", "r²SCAN": 5.44, "r²SCAN+rVV10": 5.49, "PBEsol": 5.3, "RPBE": 5.05}, {"member": "RuO₂ (Ru site)", "note": "That vacancy isn't a plain one: with the guest a host atom takes another element's site. Its own record lists a doubt.", "r²SCAN": 2.75, "r²SCAN+rVV10": 2.79, "PBEsol": 2.72, "RPBE": 2.59}, {"member": "HfB₂ (B site)", "r²SCAN": 2.8, "r²SCAN+rVV10": 2.91, "PBEsol": 3.14, "RPBE": 2.71}, {"member": "HfB₂ (Hf site)", "r²SCAN": 1.02, "r²SCAN+rVV10": 1.09, "PBEsol": 1.17, "RPBE": 1.08}, {"member": "TaB₂ (B site)", "note": "Its own record lists a doubt.", "r²SCAN": 0.29, "r²SCAN+rVV10": 0.32, "PBEsol": 0.47, "RPBE": 0.3}, {"member": "TaB₂ (Ta site)", "note": "Its own record lists a doubt.", "r²SCAN+rVV10": 0.3, "PBEsol": 0.74, "RPBE": 0.3}, {"member": "IrO₂ (Ir site)", "note": "That vacancy isn't a plain one: with the guest a host atom leaves its site.", "r²SCAN": 2.78, "r²SCAN+rVV10": 2.76, "PBEsol": 2.66, "RPBE": 2.58}, {"member": "IrO₂ (O site)", "r²SCAN": 5.71, "r²SCAN+rVV10": 5.68, "PBEsol": 5.44, "RPBE": 5.3}]}]}